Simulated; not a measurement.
{"material": "P-4m2 Si₃Ge(210) [diamond structure (310)] on I4/mcm Ba₃TiS₅(001)", "family": "junctions of semiconductors and insulators", "design": {"substrate": "Ba3TiS5", "film": "Si3Ge", "fit": 1}, "method": "One abrupt interface between two stoichiometric slabs in vacuum, at 0 K, with the film strained to the substrate. Indices are on the axes of each space group's standard setting. Each crystal was relaxed beforehand in r²SCAN+rVV10 in VASP. The learned potential PET-MAD ranked its faces and endings, and with D3 chose the arrangement, and but for magnetic metals and some other magnets set the film's thinning and inner displacements and each slab's far face, which DFT holds as they are. r²SCAN+rVV10 in our DFT code (PAW, 480 eV, dipole correction) relaxed up to 6 Å on each side of the interface, and the same atoms of each slab alone, for up to three pairs of endings. The values are those of the pair with the highest work of separation less the cost of its two cuts, which is the potential's less what the bare slabs gain in DFT. Band edges are those of the unstrained bulk crystals in HSE06, plus any spin–orbit shift from r²SCAN in VASP, lined up by the atoms' potentials in each slab's middle, and followed to the interface along any field there.", "check_against_measurements": {"summary": "The valence offsets were compared with published measurements on 103 pairs, whatever face was measured, and the conduction offsets on 40, many of them derived from measured gaps. They were 0.91 and 0.93 eV off (root mean square). Half of the valence offsets were within 0.38 eV, but 19 missed by over 1 eV, and the worst by 3.9 eV. Sorted afterwards, those with a face that is said to be made neutral by a partly filled plane, or with a warning of a field, did no better than predicting no change, and those with a gap of over 6 eV were about 1.2 eV off. The work and the dipole are unchecked. About a fifth of the library was added after this comparison: most of its magnets, ordered alloys and semimetals, every crystal of over 24 atoms, and those with Pr, Nd or a noble gas.", "properties": {"valence offset": {"bar": "missed, with a mean error in a change of 0.92 eV, against a bar of 0.35 and 1.76 for predicting no change", "least_change_taken_as_resolved": "0.95 eV"}, "conduction offset": {"bar": "missed, with a mean error in a change of 0.70 eV, against a bar of 0.35 and 1.42 for predicting no change", "least_change_taken_as_resolved": "0.95 eV"}}}, "known_limit": "Our DFT code often warns that a k-mesh, which is shifted off Γ, lacks the crystal's symmetry. For 107 bulk crystals with that warning, the HSE06 gaps were within 0.1 eV of VASP's. Its effect on the slabs is untested.", "warnings": ["Under this face, Si₃Ge's ordered cell has planes with unlike shares of Si and Ge, where a random alloy's are alike. So its bare levels and the values belong to this ordering and ending, and needn't be the alloy's.", "Si₃Ge is a small ordered cell, which stands for a crystal whose mixed atoms are usually disordered. Its gap and band edges may differ from a random one's by a few tenths of an eV.", "Nothing tests how far the two crystals would react in time, or whether this interface could be grown. Other faces, endings or oxygen contents can give very different values."], "caution": "Some of these results are doubtful; see the notes after them.", "substrate": {"formula": "Ba3TiS5", "space_group": "I4/mcm", "lattice_lengths_A": [8.427, 8.427, 13.868], "face": "(001)", "cells_in_the_ending": 1, "outer_planes_before_relaxing": "Ba₂S, S₄ at 2.1 Å (the cut goes through a plane of Ba₄S₂, and leaves it partly filled, with Ba₂S)", "on_the_relaxed_bare_face": "each element's outermost atom lies at a depth of 0.0 Å for S, 1.4 Å for Ba and 4.8 Å for Ti", "hse06_gap_eV": 2.2, "r2scan_rvv10_gap_without_spin_orbit_coupling_eV": 1.65, "spin_orbit_coupling_included": true, "bare_ionisation_energy_eV": 4.6, "bare_electron_affinity_eV": 2.39}, "film": {"formula": "Si3Ge", "space_group": "P-4m2", "lattice_lengths_A": [3.868, 3.868, 5.496], "face": "(210)", "cells_in_the_ending": 1, "outer_planes_before_relaxing": "Si, SiGe at 0.9 Å, Si₂ at 1.7 Å, SiGe at 2.6 Å (the cut goes through a plane of Si₂, and leaves it partly filled, with Si)", "on_the_relaxed_bare_face": "each element's outermost atom lies at a depth of 0.0 Å for Si and 1.2 Å for Ge", "note": "The lattice lengths are the unstrained crystal's, and the bare levels the strained film's.", "hse06_gap_eV": 0.82, "r2scan_rvv10_gap_without_spin_orbit_coupling_eV": 0.47, "spin_orbit_coupling_included": true, "bare_ionisation_energy_eV": 5.08, "bare_electron_affinity_eV": 4.25}, "fit": "3 cells of Si₃Ge(210) on 2 of Ba₃TiS₅(001), with [1-20] along [100], in 142.0 Å² and 282 atoms; the film is strained by +2.2% and −2.6% in the plane and +0.0% along its normal", "values": {"valence_offset_eV": 0.83, "conduction_offset_eV": -0.55, "work_of_separation_J_per_m2": 0.96, "shortest_distance_across_A": 2.06, "interface_dipole_eV": 1.31, "alignment": "straddling (type I), with the lower conduction edge in Si₃Ge and the higher valence edge in Si₃Ge"}, "standard_errors": {}, "definitions": {"valence_offset_eV": "The film's valence edge less the substrate's.", "conduction_offset_eV": "The film's conduction edge less the substrate's.", "work_of_separation_J_per_m2": "The energy to part the interface into two relaxed slabs, with the film still strained.", "shortest_distance_across_A": "The shortest distance between an atom of the substrate and one of the film.", "interface_dipole_eV": "How far joining raises the film's levels against the substrate's, from where a common vacuum level puts them."}, "search": ["the learned potential PET-MAD, with D3's dispersion, relaxed 32 placings, and has a work of separation of 1.02 J/m² for this one", "Ba₃TiS₅ ends, before relaxing and in one cell of its face, in Ba₂S, S₄ at 2.1 Å (the cut goes through a plane of Ba₄S₂, and leaves it partly filled, with Ba₂S)", "Si₃Ge ends, before relaxing and in one cell of its face, in Si, SiGe at 0.9 Å, Si₂ at 1.7 Å, SiGe at 2.6 Å (the cut goes through a plane of Si₂, and leaves it partly filled, with Si)", "Si₃Ge's indices are on its ordered cell's axes, and its (210) is the (310) face of its parent diamond structure", "the far face of Si₃Ge, away from the interface, is capped with hydrogen, which the count of atoms includes"], "other_endings": [], "bonding": "shortest distance across 2.06 Å (Si–S, the film's atom first); contacts within 1.17 times their covalent radii and 0.7 Å of both atoms' shortest: Si–S 1.4 per nm² at 2.06–2.24 Å, Ge–S 0.7 per nm² at 2.40 Å, Si–Ba 4.2 per nm² at 3.21–3.80 Å, Ge–Ba 2.1 per nm² at 3.28–3.80 Å", "structure": {"cell_A": [[8.427, 0.0, 0.0], [0.0, 16.855, 0.0], [0.0, 0.0, 60.48]], "symbols": "Ba Ba S S S S S Ba Ba Ti Ti S S S S Ba Ba Ba Ba S S S S S S Ba Ba Ti Ti S S S S Ba Ba Ba Ba S S S S S S Ba Ba Ti Ti S S S S Ba Ba S Ba Ba S S S S S Ba Ba Ti Ti S S S S Ba Ba Ba Ba S S S S S S Ba Ba Ti Ti S S S S Ba Ba Ba Ba S S S S S S Ba Ba Ti Ti S S S S Ba Ba S Si Ge Si Si Si Ge Si Si Si Ge Si Si Si Ge Si Si Si Ge Si Si Si Ge Si Si Si Ge Si Si Si Ge Si Si Si Ge Si Si Si Ge Si Si Si Ge Si Si Si Ge Si Si Si Ge Si Si H H H H H H Si Ge Si Si Si Ge Si Si Si Ge Si Si Si Ge Si Si Si Ge Si Si Si Ge Si Si Si Ge Si Si Si Ge Si Si Si Ge Si Si Si Ge Si Si Si Ge Si Si Si Ge Si Si Si Ge Si Si H H H H H H Si Ge Si Si Si Ge Si Si Si Ge Si Si Si Ge Si Si Si Ge Si Si Si Ge Si Si Si Ge Si Si Si Ge Si Si Si Ge Si Si Si Ge Si Si Si Ge Si Si Si Ge Si Si Si Ge Si Si H H H H H H", "substrate_atoms": 108, "positions_from_the_learned_potential_A": [[3.47, 6.87, 7.56], [1.35, 3.05, 7.67], [3.98, 4.1, 7.29], [1.26, 5.57, 9.47], [2.66, 0.92, 9.43], [7.3, 2.8, 9.61], [5.56, 7.11, 9.68], [4.33, 4.19, 10.88], [8.39, 0.0, 11.17], [4.16, 16.83, 10.86], [0.04, 4.24, 10.85], [2.99, 7.15, 12.3], [1.36, 3.02, 12.22], [5.36, 1.31, 12.22], [7.19, 5.41, 12.29], [7.07, 2.85, 14.35], [1.36, 5.57, 14.35], [5.57, 7.07, 14.35], [2.85, 1.36, 14.35], [0.0, 0.0, 14.35], [4.21, 4.21, 14.35], [5.47, 1.26, 16.46], [7.17, 5.47, 16.46], [2.96, 7.17, 16.46], [1.26, 2.96, 16.46], [0.0, 0.0, 17.82], [4.21, 4.21, 17.82], [0.0, 4.21, 17.82], [4.21, 0.0, 17.82], [7.17, 2.96, 19.18], [5.47, 7.17, 19.18], [1.26, 5.47, 19.18], [2.96, 1.26, 19.18], [2.85, 7.07, 21.29], [5.57, 1.36, 21.29], [1.36, 2.85, 21.29], [7.07, 5.57, 21.29], [4.21, 4.21, 21.29], [0.0, 0.0, 21.29], [1.31, 5.43, 23.36], [2.97, 1.24, 23.32], [7.23, 3.0, 23.46], [5.44, 7.13, 23.44], [4.29, 4.13, 24.51], [8.36, 16.84, 24.49], [4.14, 16.84, 24.78], [0.12, 4.24, 24.87], [2.72, 7.31, 26.15], [1.54, 3.03, 26.18], [5.42, 1.3, 26.03], [7.47, 5.65, 26.18], [1.55, 5.41, 28.2], [3.12, 1.15, 28.14], [4.61, 3.93, 28.61], [3.47, 15.3, 7.56], [1.35, 11.48, 7.67], [3.98, 12.53, 7.29], [1.26, 14.0, 9.47], [2.66, 9.34, 9.43], [7.3, 11.23, 9.61], [5.56, 15.54, 9.68], [4.33, 12.62, 10.88], [8.39, 8.43, 11.17], [4.16, 8.4, 10.86], [0.04, 12.67, 10.85], [2.99, 15.57, 12.3], [1.36, 11.45, 12.22], [5.36, 9.74, 12.22], [7.19, 13.84, 12.29], [7.07, 11.28, 14.35], [1.36, 14.0, 14.35], [5.57, 15.5, 14.35], [2.85, 9.79, 14.35], [0.0, 8.43, 14.35], [4.21, 12.64, 14.35], [5.47, 9.68, 16.46], [7.17, 13.9, 16.46], [2.96, 15.6, 16.46], [1.26, 11.38, 16.46], [0.0, 8.43, 17.82], [4.21, 12.64, 17.82], [0.0, 12.64, 17.82], [4.21, 8.43, 17.82], [7.17, 11.38, 19.18], [5.47, 15.6, 19.18], [1.26, 13.9, 19.18], [2.96, 9.68, 19.18], [2.85, 15.5, 21.29], [5.57, 9.79, 21.29], [1.36, 11.28, 21.29], [7.07, 14.0, 21.29], [4.21, 12.64, 21.29], [0.0, 8.43, 21.29], [1.24, 13.89, 23.31], [2.99, 9.65, 23.33], [7.17, 11.42, 23.41], [5.4, 15.57, 23.4], [4.27, 12.63, 24.61], [8.38, 8.39, 24.49], [4.19, 8.42, 24.8], [8.43, 12.71, 24.78], [2.66, 15.71, 26.1], [1.4, 11.48, 26.05], [5.4, 9.75, 26.08], [7.27, 14.09, 26.08], [1.2, 13.84, 28.16], [2.89, 9.77, 28.0], [4.25, 12.58, 28.25], [8.26, 1.56, 52.13], [5.56, 15.46, 51.26], [1.25, 16.77, 51.24], [2.93, 1.24, 50.3], [7.14, 2.68, 50.39], [0.4, 15.35, 49.52], [4.67, 16.78, 49.5], [6.34, 1.31, 48.65], [2.12, 2.69, 48.65], [3.83, 15.34, 47.78], [8.04, 16.79, 47.78], [1.3, 1.31, 46.93], [5.52, 2.67, 46.92], [7.22, 15.35, 46.04], [2.98, 16.77, 46.05], [4.68, 1.3, 45.2], [0.49, 2.66, 45.19], [2.17, 15.35, 44.31], [6.35, 16.77, 44.32], [8.05, 1.3, 43.47], [3.86, 2.66, 43.46], [5.54, 15.35, 42.58], [1.3, 16.77, 42.59], [2.99, 1.3, 41.74], [7.23, 2.66, 41.73], [0.48, 15.35, 40.85], [4.67, 16.77, 40.86], [6.36, 1.3, 40.01], [2.18, 2.66, 40.0], [3.85, 15.35, 39.12], [8.04, 16.77, 39.13], [1.31, 1.3, 38.28], [5.55, 2.66, 38.27], [7.22, 15.35, 37.39], [2.98, 16.77, 37.4], [4.68, 1.3, 36.55], [0.49, 2.66, 36.54], [2.17, 15.35, 35.66], [6.35, 16.77, 35.67], [8.07, 1.28, 34.84], [3.87, 2.68, 34.8], [5.59, 15.36, 33.86], [1.36, 16.78, 33.96], [3.09, 1.26, 33.1], [7.19, 2.64, 33.14], [0.64, 15.45, 32.1], [4.8, 16.79, 32.07], [6.65, 1.28, 31.26], [1.89, 2.34, 31.39], [3.73, 15.52, 30.31], [0.3, 0.4, 30.38], [6.02, 3.31, 30.22], [0.74, 2.56, 52.76], [7.34, 1.09, 53.19], [4.45, 14.84, 52.1], [6.32, 16.36, 52.22], [1.85, 15.95, 52.33], [3.44, 2.05, 51.44], [8.26, 7.18, 52.13], [5.56, 4.22, 51.26], [1.25, 5.54, 51.24], [2.93, 6.86, 50.3], [7.14, 8.3, 50.39], [0.4, 4.12, 49.52], [4.67, 5.54, 49.5], [6.34, 6.93, 48.65], [2.12, 8.31, 48.65], [3.83, 4.1, 47.78], [8.04, 5.55, 47.78], [1.3, 6.92, 46.93], [5.52, 8.29, 46.92], [7.22, 4.11, 46.04], [2.98, 5.54, 46.05], [4.68, 6.92, 45.2], [0.49, 8.28, 45.19], [2.17, 4.11, 44.31], [6.35, 5.54, 44.32], [8.05, 6.92, 43.47], [3.86, 8.28, 43.46], [5.54, 4.11, 42.58], [1.3, 5.54, 42.59], [2.99, 6.92, 41.74], [7.23, 8.28, 41.73], [0.48, 4.11, 40.85], [4.67, 5.54, 40.86], [6.36, 6.92, 40.01], [2.18, 8.28, 40.0], [3.85, 4.11, 39.12], [8.04, 5.54, 39.13], [1.31, 6.92, 38.28], [5.55, 8.28, 38.27], [7.22, 4.11, 37.39], [2.98, 5.54, 37.4], [4.68, 6.92, 36.55], [0.49, 8.28, 36.54], [2.17, 4.11, 35.66], [6.35, 5.54, 35.67], [8.07, 6.89, 34.85], [3.85, 8.28, 34.8], [5.51, 4.18, 33.9], [1.3, 5.52, 33.93], [2.9, 7.0, 33.07], [7.29, 8.22, 33.08], [0.44, 4.05, 32.25], [4.59, 5.68, 32.19], [6.43, 6.88, 31.29], [2.1, 8.09, 31.12], [3.78, 3.86, 30.81], [7.64, 5.02, 30.43], [6.13, 8.96, 30.18], [0.74, 8.18, 52.76], [7.34, 6.71, 53.19], [4.45, 3.61, 52.1], [6.32, 5.12, 52.22], [1.85, 4.71, 52.33], [3.44, 7.66, 51.44], [8.26, 12.8, 52.13], [5.56, 9.84, 51.26], [1.25, 11.16, 51.24], [2.93, 12.48, 50.3], [7.14, 13.91, 50.39], [0.4, 9.73, 49.52], [4.67, 11.16, 49.5], [6.34, 12.55, 48.65], [2.12, 13.92, 48.65], [3.83, 9.72, 47.78], [8.04, 11.17, 47.78], [1.3, 12.54, 46.93], [5.52, 13.91, 46.92], [7.22, 9.73, 46.04], [2.98, 11.16, 46.05], [4.68, 12.54, 45.2], [0.49, 13.9, 45.19], [2.17, 9.73, 44.31], [6.35, 11.16, 44.32], [8.05, 12.54, 43.47], [3.86, 13.9, 43.46], [5.54, 9.73, 42.58], [1.3, 11.16, 42.59], [2.99, 12.54, 41.74], [7.23, 13.9, 41.73], [0.48, 9.73, 40.85], [4.67, 11.16, 40.86], [6.36, 12.54, 40.01], [2.18, 13.9, 40.0], [3.85, 9.73, 39.12], [8.04, 11.16, 39.13], [1.31, 12.54, 38.28], [5.55, 13.9, 38.27], [7.22, 9.73, 37.39], [2.98, 11.16, 37.4], [4.68, 12.54, 36.55], [0.49, 13.9, 36.54], [2.17, 9.73, 35.66], [6.35, 11.16, 35.67], [8.06, 12.55, 34.76], [3.89, 13.94, 34.82], [5.59, 9.69, 33.96], [1.3, 11.13, 33.89], [2.98, 12.6, 33.14], [7.32, 13.94, 32.94], [0.52, 9.68, 32.09], [4.71, 11.28, 32.37], [6.47, 12.41, 31.29], [2.21, 13.83, 31.3], [4.07, 9.46, 31.06], [7.82, 10.71, 30.17], [4.97, 13.59, 29.89], [0.74, 13.8, 52.76], [7.34, 12.33, 53.19], [4.45, 9.22, 52.1], [6.32, 10.74, 52.22], [1.85, 10.33, 52.33], [3.44, 13.28, 51.44]], "relaxed_positions_A": [[3.47, 6.87, 7.56], [1.35, 3.05, 7.67], [3.98, 4.1, 7.29], [1.26, 5.57, 9.47], [2.66, 0.92, 9.43], [7.3, 2.8, 9.61], [5.56, 7.11, 9.68], [4.33, 4.19, 10.88], [8.39, 0.0, 11.17], [4.16, 16.83, 10.86], [0.04, 4.24, 10.85], [2.99, 7.15, 12.3], [1.36, 3.02, 12.22], [5.36, 1.31, 12.22], [7.19, 5.41, 12.29], [7.07, 2.85, 14.35], [1.36, 5.57, 14.35], [5.57, 7.07, 14.35], [2.85, 1.36, 14.35], [0.0, 0.0, 14.35], [4.21, 4.21, 14.35], [5.47, 1.26, 16.46], [7.17, 5.47, 16.46], [2.96, 7.17, 16.46], [1.26, 2.96, 16.46], [0.0, 0.0, 17.82], [4.21, 4.21, 17.82], [0.0, 4.21, 17.82], [4.21, 0.0, 17.82], [7.17, 2.96, 19.18], [5.47, 7.17, 19.18], [1.26, 5.47, 19.18], [2.96, 1.26, 19.18], [2.85, 7.07, 21.29], [5.57, 1.36, 21.29], [1.36, 2.85, 21.29], [7.07, 5.57, 21.29], [4.21, 4.21, 21.29], [0.0, 0.0, 21.29], [1.31, 5.42, 23.36], [2.97, 1.23, 23.35], [7.22, 3.01, 23.45], [5.43, 7.14, 23.43], [4.29, 4.12, 24.53], [8.36, 16.84, 24.51], [4.13, 16.81, 24.8], [0.11, 4.24, 24.86], [2.68, 7.35, 26.12], [1.52, 3.02, 26.18], [5.42, 1.28, 26.03], [7.46, 5.67, 26.16], [1.57, 5.42, 28.19], [3.14, 1.2, 28.14], [4.59, 3.98, 28.51], [3.47, 15.3, 7.56], [1.35, 11.48, 7.67], [3.98, 12.53, 7.29], [1.26, 14.0, 9.47], [2.66, 9.34, 9.43], [7.3, 11.23, 9.61], [5.56, 15.54, 9.68], [4.33, 12.62, 10.88], [8.39, 8.43, 11.17], [4.16, 8.4, 10.86], [0.04, 12.67, 10.85], [2.99, 15.57, 12.3], [1.36, 11.45, 12.22], [5.36, 9.74, 12.22], [7.19, 13.84, 12.29], [7.07, 11.28, 14.35], [1.36, 14.0, 14.35], [5.57, 15.5, 14.35], [2.85, 9.79, 14.35], [0.0, 8.43, 14.35], [4.21, 12.64, 14.35], [5.47, 9.68, 16.46], [7.17, 13.9, 16.46], [2.96, 15.6, 16.46], [1.26, 11.38, 16.46], [0.0, 8.43, 17.82], [4.21, 12.64, 17.82], [0.0, 12.64, 17.82], [4.21, 8.43, 17.82], [7.17, 11.38, 19.18], [5.47, 15.6, 19.18], [1.26, 13.9, 19.18], [2.96, 9.68, 19.18], [2.85, 15.5, 21.29], [5.57, 9.79, 21.29], [1.36, 11.28, 21.29], [7.07, 14.0, 21.29], [4.21, 12.64, 21.29], [0.0, 8.43, 21.29], [1.23, 13.9, 23.34], [2.97, 9.67, 23.33], [7.18, 11.43, 23.42], [5.39, 15.55, 23.41], [4.23, 12.61, 24.59], [8.37, 8.39, 24.5], [4.17, 8.44, 24.79], [8.43, 12.71, 24.8], [2.66, 15.71, 26.16], [1.41, 11.52, 26.1], [5.37, 9.8, 26.05], [7.27, 14.1, 26.12], [1.07, 13.85, 28.25], [2.92, 9.73, 28.06], [4.07, 12.58, 28.36], [8.24, 1.54, 52.05], [5.54, 15.44, 51.19], [1.24, 16.76, 51.16], [2.91, 1.22, 50.23], [7.12, 2.66, 50.32], [0.39, 15.33, 49.45], [4.65, 16.76, 49.42], [6.33, 1.29, 48.57], [2.1, 2.67, 48.58], [3.81, 15.32, 47.71], [8.02, 16.77, 47.71], [1.29, 1.29, 46.85], [5.51, 2.65, 46.84], [7.21, 15.33, 45.97], [2.97, 16.76, 45.98], [4.66, 1.28, 45.13], [0.48, 2.64, 45.12], [2.15, 15.33, 44.24], [6.34, 16.76, 44.25], [8.03, 1.28, 43.4], [3.85, 2.64, 43.39], [5.52, 15.33, 42.51], [1.28, 16.76, 42.52], [2.98, 1.28, 41.67], [7.22, 2.64, 41.66], [0.47, 15.33, 40.78], [4.65, 16.76, 40.79], [6.35, 1.28, 39.94], [2.16, 2.64, 39.92], [3.84, 15.33, 39.05], [8.02, 16.76, 39.06], [1.29, 1.28, 38.2], [5.53, 2.64, 38.19], [7.21, 15.33, 37.32], [2.97, 16.76, 37.33], [4.66, 1.28, 36.47], [0.48, 2.64, 36.46], [2.15, 15.33, 35.58], [6.34, 16.76, 35.6], [8.04, 1.27, 34.76], [3.86, 2.68, 34.74], [5.58, 15.35, 33.79], [1.37, 16.77, 33.9], [3.08, 1.27, 33.02], [7.19, 2.65, 33.06], [0.5, 15.5, 32.02], [4.84, 16.84, 32.05], [6.67, 1.33, 31.15], [1.82, 2.35, 31.34], [3.85, 15.54, 30.22], [0.33, 0.45, 30.3], [6.0, 3.35, 30.12], [0.73, 2.54, 52.68], [7.33, 1.07, 53.12], [4.44, 14.82, 52.02], [6.3, 16.34, 52.15], [1.84, 15.93, 52.25], [3.43, 2.03, 51.37], [8.24, 7.16, 52.05], [5.54, 4.2, 51.19], [1.24, 5.52, 51.16], [2.91, 6.84, 50.23], [7.12, 8.28, 50.32], [0.39, 4.1, 49.45], [4.65, 5.52, 49.42], [6.33, 6.91, 48.57], [2.1, 8.29, 48.58], [3.81, 4.08, 47.71], [8.02, 5.53, 47.71], [1.29, 6.9, 46.85], [5.51, 8.27, 46.84], [7.21, 4.09, 45.97], [2.97, 5.52, 45.98], [4.66, 6.9, 45.13], [0.48, 8.26, 45.12], [2.15, 4.09, 44.24], [6.34, 5.52, 44.25], [8.03, 6.9, 43.4], [3.85, 8.26, 43.39], [5.52, 4.09, 42.51], [1.28, 5.52, 42.52], [2.98, 6.9, 41.67], [7.22, 8.26, 41.66], [0.47, 4.09, 40.78], [4.65, 5.52, 40.79], [6.35, 6.9, 39.94], [2.16, 8.26, 39.92], [3.84, 4.09, 39.05], [8.02, 5.52, 39.06], [1.29, 6.9, 38.2], [5.53, 8.26, 38.19], [7.21, 4.09, 37.32], [2.97, 5.52, 37.33], [4.66, 6.9, 36.47], [0.48, 8.26, 36.46], [2.15, 4.09, 35.58], [6.34, 5.52, 35.6], [8.05, 6.87, 34.77], [3.83, 8.27, 34.73], [5.49, 4.15, 33.82], [1.29, 5.5, 33.86], [2.89, 6.97, 33.0], [7.3, 8.19, 32.99], [0.39, 4.09, 32.15], [4.58, 5.66, 32.15], [6.39, 6.9, 31.21], [2.15, 8.09, 31.06], [3.77, 3.82, 30.76], [7.61, 5.06, 30.3], [6.18, 8.86, 29.79], [0.73, 8.16, 52.68], [7.33, 6.69, 53.12], [4.44, 3.59, 52.02], [6.3, 5.1, 52.15], [1.84, 4.69, 52.25], [3.43, 7.64, 51.37], [8.24, 12.78, 52.05], [5.54, 9.82, 51.19], [1.24, 11.14, 51.16], [2.91, 12.46, 50.23], [7.12, 13.9, 50.32], [0.39, 9.71, 49.45], [4.65, 11.14, 49.42], [6.33, 12.53, 48.57], [2.1, 13.9, 48.58], [3.81, 9.7, 47.71], [8.02, 11.15, 47.71], [1.29, 12.52, 46.85], [5.51, 13.89, 46.84], [7.21, 9.71, 45.97], [2.97, 11.14, 45.98], [4.66, 12.52, 45.13], [0.48, 13.88, 45.12], [2.15, 9.71, 44.24], [6.34, 11.14, 44.25], [8.03, 12.52, 43.4], [3.85, 13.88, 43.39], [5.52, 9.71, 42.51], [1.28, 11.14, 42.52], [2.98, 12.52, 41.67], [7.22, 13.88, 41.66], [0.47, 9.71, 40.78], [4.65, 11.14, 40.79], [6.35, 12.52, 39.94], [2.16, 13.88, 39.92], [3.84, 9.71, 39.05], [8.02, 11.14, 39.06], [1.29, 12.52, 38.2], [5.53, 13.88, 38.19], [7.21, 9.71, 37.32], [2.97, 11.14, 37.33], [4.66, 12.52, 36.47], [0.48, 13.88, 36.46], [2.15, 9.71, 35.58], [6.34, 11.14, 35.6], [8.05, 12.53, 34.7], [3.87, 13.94, 34.73], [5.59, 9.66, 33.86], [1.25, 11.08, 33.81], [2.98, 12.49, 33.05], [7.29, 13.91, 32.9], [0.52, 9.64, 32.0], [4.73, 11.23, 32.21], [6.56, 12.35, 31.22], [2.46, 14.25, 31.64], [4.26, 9.27, 31.02], [7.87, 10.67, 30.08], [5.02, 13.53, 29.91], [0.73, 13.78, 52.68], [7.33, 12.31, 53.12], [4.44, 9.2, 52.02], [6.3, 10.72, 52.15], [1.84, 10.31, 52.25], [3.43, 13.26, 51.37]], "largest_force_eV_per_A": 0.042}, "notes_on_the_results": {"warnings": ["Ba₃TiS₅'s bare levels, and so the dipole, are those of its partly filled plane, and may be far from a real surface's. So may the line-up, where the crystals hardly bond.", "Si₃Ge's bare levels, and so the dipole, are those of its partly filled plane, and may be far from a real surface's. So may the line-up, where the crystals hardly bond.", "Alone, the slab of Ba₃TiS₅ has rearranged, moving an atom of S by 1.8 Å. Its bare levels are that slab's, and the work is measured against it."]}, "run_times": ["structure search with the learned potential PET-MAD and D3 (282 atoms): 982 s on 16 vCPUs (AMD EPYC).", "r²SCAN+rVV10 potentials and edges of a bulk crystal in our DFT code, 2 runs (4 to 18 atoms): 4 to 9 s each on 16 vCPUs (AMD EPYC).", "HSE06 band edges of a bulk crystal in our DFT code, 2 runs (4 to 18 atoms): 7 to 25 s each on 16 vCPUs (AMD EPYC, Intel Xeon).", "r²SCAN+rVV10 relaxation of a slab in our DFT code, 4 runs (108 to 282 atoms): 393 to 4,045 s each on 16 vCPUs (Intel Xeon).", "r²SCAN+rVV10 single point of a slab in our DFT code (282 atoms): 286 s on 60 vCPUs (Intel Xeon).", "r²SCAN+rVV10 single point of a slab in our DFT code, 2 runs (108 to 174 atoms): 142 to 237 s each on 16 vCPUs (Intel Xeon)."]}